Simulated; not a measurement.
{"material": "Fdd2 Ba₃P₄(010) on P6₃/mmc LiO(10-10)", "family": "junctions of semiconductors and insulators", "design": {"substrate": "LiO", "film": "Ba3P4", "fit": 1}, "method": "One abrupt interface between two stoichiometric slabs in vacuum, at 0 K, with the film strained to the substrate. Indices are on the axes of each space group's standard setting. Each crystal was relaxed beforehand in r²SCAN+rVV10 in VASP. The learned potential PET-MAD ranked its faces and endings, and with D3 chose the arrangement, and but for magnetic metals and some other magnets set the film's thinning and inner displacements and each slab's far face, which DFT holds as they are. r²SCAN+rVV10 in our DFT code (PAW, 480 eV, dipole correction) relaxed up to 6 Å on each side of the interface, and the same atoms of each slab alone, for up to three pairs of endings. The values are those of the pair with the highest work of separation less the cost of its two cuts, which is the potential's less what the bare slabs gain in DFT. Band edges are those of the unstrained bulk crystals in HSE06, plus any spin–orbit shift from r²SCAN in VASP, lined up by the atoms' potentials in each slab's middle, and followed to the interface along any field there.", "check_against_measurements": {"summary": "The valence offsets were compared with published measurements on 103 pairs, whatever face was measured, and the conduction offsets on 40, many of them derived from measured gaps. They were 0.91 and 0.93 eV off (root mean square). Half of the valence offsets were within 0.38 eV, but 19 missed by over 1 eV, and the worst by 3.9 eV. Sorted afterwards, those with a face that is said to be made neutral by a partly filled plane, or with a warning of a field, did no better than predicting no change, and those with a gap of over 6 eV were about 1.2 eV off. The work and the dipole are unchecked. About a fifth of the library was added after this comparison: most of its magnets, ordered alloys and semimetals, every crystal of over 24 atoms, and those with Pr, Nd or a noble gas.", "properties": {"valence offset": {"bar": "missed, with a mean error in a change of 0.92 eV, against a bar of 0.35 and 1.76 for predicting no change", "least_change_taken_as_resolved": "0.95 eV"}, "conduction offset": {"bar": "missed, with a mean error in a change of 0.70 eV, against a bar of 0.35 and 1.42 for predicting no change", "least_change_taken_as_resolved": "0.95 eV"}}}, "known_limit": "Our DFT code often warns that a k-mesh, which is shifted off Γ, lacks the crystal's symmetry. For 107 bulk crystals with that warning, the HSE06 gaps were within 0.1 eV of VASP's. Its effect on the slabs is untested.", "warnings": ["Nothing tests how far the two crystals would react in time, or whether this interface could be grown. Other faces, endings or oxygen contents can give very different values."], "caution": "Some of these results are doubtful; see the notes after them.", "substrate": {"formula": "LiO", "space_group": "P6_3/mmc", "lattice_lengths_A": [3.1, 3.1, 7.562], "face": "(10-10)", "cells_in_the_ending": 1, "outer_planes_before_relaxing": "Li, O₂ at 0.9 Å, Li₂ at 1.8 Å, LiO₂ at 2.7 Å", "on_the_relaxed_bare_face": "each element's outermost atom lies at a depth of 0.0 Å for Li and 0.7 Å for O", "hse06_gap_eV": 4.36, "r2scan_rvv10_gap_without_spin_orbit_coupling_eV": 2.72, "spin_orbit_coupling_included": false, "bare_ionisation_energy_eV": 4.74, "bare_electron_affinity_eV": 0.38}, "film": {"formula": "Ba3P4", "space_group": "Fdd2", "lattice_lengths_A": [14.824, 18.217, 6.184], "face": "(010)", "cells_in_the_ending": 1, "outer_planes_before_relaxing": "BaP, BaP₂ at 1.5 Å, BaP at 2.9 Å", "on_the_relaxed_bare_face": "each element's outermost atom lies at a depth of 0.0 Å for Ba and 0.1 Å for P", "note": "The lattice lengths are the unstrained crystal's, and the bare levels the strained film's.", "hse06_gap_eV": 1.07, "r2scan_rvv10_gap_without_spin_orbit_coupling_eV": 0.64, "spin_orbit_coupling_included": true, "bare_ionisation_energy_eV": 3.43, "bare_electron_affinity_eV": 2.36}, "fit": "1 cell of Ba₃P₄(010) on 2 of LiO(10-10), with [001] along [1-210], in 46.9 Å² and 131 atoms; the film is strained by +2.0% and +0.3% in the plane and −0.9% along its normal", "values": {"valence_offset_eV": 1.13, "conduction_offset_eV": -2.16, "work_of_separation_J_per_m2": 1.21, "shortest_distance_across_A": 2.35, "interface_dipole_eV": -0.18, "alignment": "straddling (type I), with the lower conduction edge in Ba₃P₄ and the higher valence edge in Ba₃P₄"}, "standard_errors": {}, "definitions": {"valence_offset_eV": "The film's valence edge less the substrate's.", "conduction_offset_eV": "The film's conduction edge less the substrate's.", "work_of_separation_J_per_m2": "The energy to part the interface into two relaxed slabs, with the film still strained.", "shortest_distance_across_A": "The shortest distance between an atom of the substrate and one of the film.", "interface_dipole_eV": "How far joining raises the film's levels against the substrate's, from where a common vacuum level puts them."}, "search": ["the learned potential PET-MAD, with D3's dispersion, relaxed 32 placings, and has a work of separation of 1.30 J/m² for this one", "LiO ends, before relaxing and in one cell of its face, in Li, O₂ at 0.9 Å, Li₂ at 1.8 Å, LiO₂ at 2.7 Å", "Ba₃P₄ ends, before relaxing and in one cell of its face, in BaP, BaP₂ at 1.5 Å, BaP at 2.9 Å"], "other_endings": [], "bonding": "shortest distance across 2.35 Å (Ba–O, the film's atom first); contacts within 1.17 times their covalent radii and 0.7 Å of both atoms' shortest: Ba–O 10.7 per nm² at 2.35–2.75 Å, Ba–Li 4.3 per nm² at 2.87–2.99 Å", "structure": {"cell_A": [[-6.201, 0.0, 0.0], [-3.1, -7.562, 0.0], [0.0, 0.0, 53.76]], "symbols": "Li O O Li Li Li O O Li O O Li Li Li O O Li O O Li Li Li O O Li O O Li Li Li O O Li O O Li Li Li O O Li O O Li Li O O Li Li O O Li Li Li O O Li O O Li Li Li O O Li O O Li Li Li O O Li O O Li Li Li O O Li O O Li Li Li O O Li O O Li Li O O Li Ba P P Ba P P Ba Ba P P Ba P P Ba Ba P P Ba P P Ba Ba P P Ba P P Ba Ba P P Ba P P Ba", "substrate_atoms": 96, "positions_from_the_learned_potential_A": [[-4.64, -1.9, 7.45], [-6.19, -2.67, 8.17], [-6.19, -1.12, 8.17], [-4.65, -7.52, 9.14], [-4.66, -3.82, 9.15], [-3.1, -1.89, 9.96], [-3.1, -4.91, 9.89], [-3.1, -6.44, 9.89], [-4.65, -5.67, 10.79], [-4.65, -2.66, 10.83], [-4.65, -1.13, 10.83], [-3.1, -7.54, 11.71], [-3.1, -3.81, 11.72], [-4.65, -1.89, 12.6], [-4.65, -4.9, 12.6], [-4.65, -6.44, 12.6], [-6.2, -5.67, 13.49], [-6.2, -2.66, 13.49], [-6.2, -1.12, 13.49], [-1.55, 0.0, 14.39], [-4.65, -3.78, 14.39], [-3.1, -1.89, 15.28], [-3.1, -4.9, 15.28], [-3.1, -6.44, 15.28], [-4.65, -5.67, 16.18], [-4.65, -2.66, 16.18], [-4.65, -1.12, 16.18], [-0.0, 0.0, 17.08], [-3.1, -3.78, 17.08], [-4.65, -1.89, 17.97], [-4.65, -4.9, 17.97], [-4.65, -6.44, 17.97], [-6.2, -5.66, 18.84], [-6.2, -2.65, 18.87], [-6.19, -1.13, 18.88], [-1.54, -0.05, 19.72], [-4.65, -3.74, 19.79], [-3.09, -1.88, 20.64], [-3.09, -4.91, 20.66], [-3.1, -6.43, 20.59], [-4.64, -5.75, 21.37], [-4.59, -2.66, 21.49], [-4.65, -1.15, 21.67], [-6.13, -7.46, 22.19], [-5.04, -2.15, 23.28], [-4.3, -3.66, 24.12], [-4.85, -6.29, 23.12], [-5.75, -4.54, 22.93], [-1.54, -1.9, 7.45], [-3.09, -2.67, 8.17], [-3.09, -1.12, 8.17], [-7.75, -7.52, 9.14], [-7.76, -3.82, 9.15], [-6.2, -1.89, 9.96], [-6.2, -4.91, 9.89], [-6.2, -6.44, 9.89], [-7.75, -5.67, 10.79], [-1.55, -2.66, 10.83], [-1.55, -1.13, 10.83], [-6.2, -7.54, 11.71], [-6.2, -3.81, 11.72], [-1.55, -1.89, 12.6], [-7.75, -4.9, 12.6], [-7.75, -6.44, 12.6], [-3.1, -5.67, 13.49], [-3.1, -2.66, 13.49], [-3.1, -1.12, 13.49], [-4.65, 0.0, 14.39], [-1.55, -3.78, 14.39], [-6.2, -1.89, 15.28], [-6.2, -4.9, 15.28], [-6.2, -6.44, 15.28], [-7.75, -5.67, 16.18], [-1.55, -2.66, 16.18], [-1.55, -1.12, 16.18], [-3.1, 0.0, 17.08], [-6.2, -3.78, 17.08], [-1.55, -1.89, 17.97], [-7.75, -4.9, 17.97], [-7.75, -6.44, 17.97], [-3.1, -5.65, 18.85], [-3.09, -2.65, 18.84], [-3.11, -1.13, 18.85], [-7.79, -7.53, 19.77], [-7.73, -3.75, 19.84], [-6.21, -1.93, 20.75], [-6.19, -4.93, 20.7], [-6.23, -6.44, 20.54], [-7.77, -5.63, 21.57], [-1.57, -2.6, 21.57], [-1.59, -1.1, 21.49], [-3.42, -7.45, 22.47], [-2.99, -3.45, 22.58], [-7.68, -5.06, 23.46], [-7.88, -6.54, 23.22], [-3.37, -5.38, 23.88], [-3.02, -6.33, 46.31], [-6.1, -5.12, 46.26], [-7.43, -3.91, 44.97], [-4.4, -2.88, 44.74], [-1.23, -1.6, 45.01], [-6.08, -0.44, 43.61], [-6.03, -6.67, 43.43], [-1.31, -2.82, 41.87], [-4.49, -4.26, 41.79], [-5.87, -5.36, 40.45], [-2.79, -6.52, 40.39], [-2.78, -0.12, 40.32], [-1.39, -1.25, 39.0], [-4.42, -2.66, 38.93], [-5.97, -6.44, 37.32], [-2.94, -5.03, 37.26], [-4.33, -3.9, 35.94], [-1.24, -2.74, 35.87], [-4.33, -1.58, 35.8], [-2.94, -0.46, 34.48], [-2.87, -6.61, 34.42], [-4.42, -2.83, 32.81], [-7.59, -4.24, 32.75], [-2.77, -5.36, 31.42], [-5.89, -6.52, 31.36], [-5.88, -0.12, 31.29], [-4.51, -1.24, 29.99], [-1.32, -2.65, 29.89], [-2.8, -6.47, 28.23], [-5.91, -5.08, 28.28], [-7.32, -3.97, 27.04], [-4.22, -2.98, 26.35], [-1.15, -1.71, 26.74], [-6.1, -0.6, 25.45], [-6.16, -6.53, 25.11]], "relaxed_positions_A": [[-4.64, -1.9, 7.45], [-6.19, -2.67, 8.17], [-6.19, -1.12, 8.17], [-4.65, -7.52, 9.14], [-4.66, -3.82, 9.15], [-3.1, -1.89, 9.96], [-3.1, -4.91, 9.89], [-3.1, -6.44, 9.89], [-4.65, -5.67, 10.79], [-4.65, -2.66, 10.83], [-4.65, -1.13, 10.83], [-3.1, -7.54, 11.71], [-3.1, -3.81, 11.72], [-4.65, -1.89, 12.6], [-4.65, -4.9, 12.6], [-4.65, -6.44, 12.6], [-6.2, -5.67, 13.49], [-6.2, -2.66, 13.49], [-6.2, -1.12, 13.49], [-1.55, 0.0, 14.39], [-4.65, -3.78, 14.39], [-3.1, -1.89, 15.28], [-3.1, -4.9, 15.28], [-3.1, -6.44, 15.28], [-4.65, -5.67, 16.18], [-4.65, -2.66, 16.18], [-4.65, -1.12, 16.18], [0.0, 0.0, 17.08], [-3.1, -3.78, 17.08], [-4.65, -1.89, 17.97], [-4.65, -4.9, 17.97], [-4.65, -6.44, 17.97], [-6.2, -5.67, 18.85], [-6.18, -2.66, 18.89], [-6.19, -1.13, 18.9], [-1.53, -0.06, 19.74], [-4.64, -3.75, 19.76], [-3.06, -1.87, 20.68], [-3.11, -4.91, 20.66], [-3.1, -6.44, 20.61], [-4.66, -5.77, 21.36], [-4.53, -2.74, 21.56], [-4.61, -1.23, 21.79], [-6.11, -7.5, 22.31], [-5.04, -2.3, 23.29], [-4.76, -3.71, 24.44], [-4.92, -6.22, 23.12], [-5.92, -4.45, 22.73], [-1.54, -1.9, 7.45], [-3.09, -2.67, 8.17], [-3.09, -1.12, 8.17], [-7.75, -7.52, 9.14], [-7.76, -3.82, 9.15], [-6.2, -1.89, 9.96], [-6.2, -4.91, 9.89], [-6.2, -6.44, 9.89], [-7.75, -5.67, 10.79], [-1.55, -2.66, 10.83], [-1.55, -1.13, 10.83], [-6.2, -7.54, 11.71], [-6.2, -3.81, 11.72], [-1.55, -1.89, 12.6], [-7.75, -4.9, 12.6], [-7.75, -6.44, 12.6], [-3.1, -5.67, 13.49], [-3.1, -2.66, 13.49], [-3.1, -1.12, 13.49], [-4.65, 0.0, 14.39], [-1.55, -3.78, 14.39], [-6.2, -1.89, 15.28], [-6.2, -4.9, 15.28], [-6.2, -6.44, 15.28], [-7.75, -5.67, 16.18], [-1.55, -2.66, 16.18], [-1.55, -1.12, 16.18], [-3.1, 0.0, 17.08], [-6.2, -3.78, 17.08], [-1.55, -1.89, 17.97], [-7.75, -4.9, 17.97], [-7.75, -6.44, 17.97], [-3.1, -5.65, 18.85], [-3.09, -2.65, 18.87], [-3.11, -1.13, 18.88], [-7.77, -7.53, 19.73], [-7.7, -3.76, 19.82], [-6.15, -1.91, 20.77], [-6.23, -4.95, 20.7], [-6.26, -6.47, 20.57], [-7.79, -5.74, 21.56], [-1.47, -2.61, 21.59], [-1.55, -1.1, 21.55], [-3.46, -7.38, 22.54], [-2.85, -3.66, 22.31], [-7.89, -4.95, 23.38], [-8.0, -6.46, 23.33], [-3.53, -5.29, 23.98], [-3.0, -5.64, 46.66], [-6.08, -4.43, 46.62], [-7.41, -3.22, 45.32], [-4.39, -2.19, 45.09], [-1.21, -0.91, 45.37], [-6.06, 0.25, 43.97], [-6.01, -5.98, 43.79], [-1.29, -2.13, 42.23], [-4.47, -3.57, 42.15], [-5.85, -4.67, 40.8], [-2.77, -5.83, 40.74], [-2.76, 0.57, 40.67], [-1.37, -0.56, 39.36], [-4.4, -1.97, 39.29], [-5.95, -5.75, 37.68], [-2.92, -4.34, 37.61], [-4.31, -3.22, 36.29], [-1.22, -2.05, 36.23], [-4.31, -0.89, 36.16], [-2.92, 0.23, 34.83], [-2.85, -5.92, 34.77], [-4.4, -2.14, 33.16], [-7.57, -3.55, 33.1], [-2.75, -4.67, 31.77], [-5.87, -5.83, 31.71], [-5.86, 0.57, 31.64], [-4.47, -0.58, 30.35], [-1.31, -1.96, 30.25], [-2.74, -5.85, 28.63], [-5.94, -4.47, 28.53], [-7.4, -3.36, 27.4], [-4.32, -2.59, 26.46], [-1.31, -1.32, 26.62], [-6.08, 0.03, 25.96], [-6.2, -5.94, 25.17]], "largest_force_eV_per_A": 0.048}, "notes_on_the_results": {"warnings": ["The joined cell has rearranged, moving an atom of Li in LiO by 2.1 Å, and another search could end elsewhere.", "The crystals have begun to react or mix, and the values include that. These atoms have lost at least half of their shortest bonds to their own crystal, and are bonded to the other: 2 O of LiO (from O to Ba)."]}, "run_times": ["structure search with the learned potential PET-MAD and D3 (131 atoms): 272 s on 16 vCPUs (AMD EPYC).", "r²SCAN+rVV10 potentials and edges of a bulk crystal in our DFT code, 2 runs (8 to 14 atoms): 4 to 18 s each on 16 vCPUs (AMD EPYC, Intel Xeon).", "HSE06 band edges of a bulk crystal in our DFT code, 2 runs (8 to 14 atoms): 3 to 19 s each on 16 vCPUs (AMD EPYC).", "r²SCAN+rVV10 relaxation of a slab in our DFT code, 4 runs (35 to 131 atoms): 42 to 979 s each on 16 vCPUs (Intel Xeon).", "r²SCAN+rVV10 single point of a slab in our DFT code, 3 runs (35 to 131 atoms): 36 to 169 s each on 16 vCPUs (Intel Xeon)."]}